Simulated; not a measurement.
{"material": "I4/mmm Pt₂Si(101) on I-42d SiO₂(001)", "family": "metals on semiconductors and insulators", "design": {"substrate": "SiO2 I-42d", "film": "Pt2Si", "fit": 1}, "method": "One abrupt interface between two stoichiometric slabs in vacuum, at 0 K, with the film strained to the substrate. Indices are on the axes of each space group's standard setting. Each crystal was relaxed beforehand in r²SCAN+rVV10 in VASP. The learned potential PET-MAD ranked its faces and endings, and with D3 chose the arrangement, and but for magnetic metals and some other magnets set the film's thinning and inner displacements and each slab's far face, which DFT holds as they are. r²SCAN+rVV10 in our DFT code (PAW, 480 eV, dipole correction) relaxed up to 6 Å on each side of the interface, and the same atoms of each slab alone, for up to three pairs of endings. The values are those of the pair with the highest work of separation less the cost of its two cuts, which is the potential's less what the bare slabs gain in DFT. Band edges are those of the unstrained bulk crystals in HSE06, plus any spin–orbit shift from r²SCAN in VASP, lined up by the atoms' potentials in each slab's middle, and followed to the interface along any field there.", "check_against_measurements": {"summary": "The barriers were compared with published measurements on 249 pairs, whatever face was measured and with a pair's two barriers related by its measured gap, and were 0.45 eV off for electrons and 0.53 for holes (root mean square), with the largest misses on wide gaps. Their differences between two substrates under one metal beat predicting none, though for electrons only narrowly without the gaps of over 5 eV, but those between two metals on one substrate didn't: they were 0.44 eV off against 0.38, though 70% of those measured at 0.2 eV or more had the right sign. The works were compared with those of 62 pairs, mostly from liquid drops on ceramics or glass and then raised by 28% (the median by which the solid metals' calculated surface energies exceed their liquids' measured surface tensions), and were 0.76 J/m² too high on average, most of all on nitrides, SiC and diamond, and their differences were worse than predicting none (1.04 against 0.54 J/m²). The dipole is unchecked. Where two metals' barriers were calculated to differ by 0.65 eV or more, the measured difference was typically a third of that, so a ranking of metals is the calculation's, and may not hold in real contacts. The 25 electron barriers that were calculated at 0.6 eV or less, with 1.5 eV or more for holes, were 0.5 eV too low on average. About a fifth of the library was added after this comparison: most of its magnets, ordered alloys and semimetals, every crystal of over 24 atoms, and those with Pr, Nd or a noble gas. Eleven electron barriers with those metals, seven of them Cr's, were then 0.77 eV off, or 0.43 without Cr on BN, which was 2.2 eV too low. Three more were stopped unfinished.", "properties": {"electron barrier": {"bar": "missed, with an error in a change of substrate of 0.63 eV, against a bar of 0.40 and 1.31 for predicting no change", "least_change_taken_as_resolved": "0.65 eV"}, "hole barrier": {"bar": "missed, with an error in a change of substrate of 0.80 eV, against a bar of 0.40 and 1.71 for predicting no change", "least_change_taken_as_resolved": "0.8 eV"}}, "failed": {"a barrier's change between two metals on one substrate": "an error of 0.44 eV, against a bar of 0.40 and 0.38 for predicting no change", "work of separation": "an error in a change of 1.04 J/m², against a bar of 0.45 and 0.54 for predicting no change"}}, "known_limit": "Against measurements of liquid metals on crystals with a gap, this method's works of separation did worse than predicting no change. They are those of ideal, clean faces, and can be many times the measured ones, above all on diamond, SiC and nitrides. Our DFT code often warns that a k-mesh, which is shifted off Γ, lacks the crystal's symmetry. For 107 bulk crystals with that warning, the HSE06 gaps were within 0.1 eV of VASP's. Its effect on the slabs is untested.", "warnings": ["Nothing tests how far the two crystals would react in time, or whether this interface could be grown. Other faces, endings or oxygen contents can give very different values."], "caution": "Some of these results are doubtful; see the notes after them.", "substrate": {"formula": "SiO2", "space_group": "I-42d", "lattice_lengths_A": [4.886, 4.886, 7.298], "face": "(001)", "cells_in_the_ending": 1, "outer_planes_before_relaxing": "O, Si at 0.9 Å, O₂ at 1.8 Å, Si at 2.7 Å (the cut goes through a plane of O₂, and leaves it partly filled, with O)", "on_the_relaxed_bare_face": "each element's outermost atom lies at a depth of 0.0 Å for O and 1.2 Å for Si", "hse06_gap_eV": 7.83, "r2scan_rvv10_gap_without_spin_orbit_coupling_eV": 6.53, "spin_orbit_coupling_included": false, "bare_ionisation_energy_eV": 11.35, "bare_electron_affinity_eV": 3.53}, "film": {"formula": "Pt2Si", "space_group": "I4/mmm", "lattice_lengths_A": [3.938, 3.938, 5.954], "face": "(101)", "cells_in_the_ending": 1, "outer_planes_before_relaxing": "Pt, Si at 0.8 Å, Pt at 1.6 Å", "on_the_relaxed_bare_face": "each element's outermost atom lies at a depth of 0.0 Å for Pt and 0.4 Å for Si", "note": "The lattice lengths are the unstrained crystal's, and the bare levels the strained film's.", "bare_work_function_eV": 5.09}, "fit": "5 cells of Pt₂Si(101) on 3 of SiO₂(001), with [1-3-1] along [110], in 71.6 Å² and 150 atoms; the film is strained by +3.1% and −1.2% in the plane and −0.9% along its normal", "values": {"electron_barrier_eV": 3.72, "hole_barrier_eV": 4.1, "work_of_separation_J_per_m2": 1.6, "shortest_distance_across_A": 1.67, "interface_dipole_eV": -2.16}, "standard_errors": {}, "definitions": {"electron_barrier_eV": "The substrate's conduction edge less the Fermi level.", "hole_barrier_eV": "The Fermi level less the substrate's valence edge.", "work_of_separation_J_per_m2": "The energy to part the interface into two relaxed slabs, with the film still strained.", "shortest_distance_across_A": "The shortest distance between an atom of the substrate and one of the film.", "interface_dipole_eV": "How far joining raises the film's levels against the substrate's, from where a common vacuum level puts them."}, "search": ["the learned potential PET-MAD, with D3's dispersion, relaxed 32 placings, and has a work of separation of 1.70 J/m² for this one", "SiO₂ ends, before relaxing and in one cell of its face, in O, Si at 0.9 Å, O₂ at 1.8 Å, Si at 2.7 Å (the cut goes through a plane of O₂, and leaves it partly filled, with O)", "Pt₂Si ends, before relaxing and in one cell of its face, in Pt, Si at 0.8 Å, Pt at 1.6 Å"], "other_endings": [], "bonding": "shortest distance across 1.67 Å (Si–O, the film's atom first); contacts within 1.17 times their covalent radii and 0.7 Å of both atoms' shortest: Si–O 4.2 per nm² at 1.67–1.73 Å, Pt–O 1.4 per nm² at 2.22 Å, Pt–Si 4.2 per nm² at 2.33–2.41 Å", "structure": {"cell_A": [[4.886, 4.886, 0.0], [-9.771, 4.886, 0.0], [0.0, 0.0, 43.2]], "symbols": "O Si O O Si O O Si O O Si O O Si O O Si O O Si O O Si O O Si O O Si O O Si O O Si O O Si O O Si O O Si O O Si O O Si O O Si O O Si O O Si O O Si O O Si O O Si O O Si O O Si O O Si O O Si O O Si O O Si O O Si O Pt Si Pt Pt Si Pt Pt Si Pt Pt Si Pt Pt Si Pt Pt Si Pt Pt Si Pt Pt Si Pt Pt Si Pt Pt Si Pt Pt Si Pt Pt Si Pt Pt Si Pt Pt Si Pt Pt Si Pt Pt Si Pt Pt Si Pt Pt Si Pt Pt Si Pt Pt Si Pt", "substrate_atoms": 90, "positions_from_the_learned_potential_A": [[-2.71, 8.05, 6.67], [-7.09, 4.27, 7.55], [-5.57, 4.53, 7.97], [-3.1, 5.3, 8.41], [-4.55, 5.08, 9.09], [-0.26, 6.45, 9.71], [-4.33, 8.88, 10.27], [-4.83, 7.49, 10.9], [-3.69, 6.84, 11.83], [-1.26, 7.82, 11.77], [-2.44, 7.33, 12.73], [-2.97, 8.55, 13.65], [-1.92, 6.11, 13.65], [-7.33, 4.89, 14.56], [-6.11, 4.36, 15.47], [-3.66, 5.41, 15.47], [-4.89, 4.89, 16.38], [-0.53, 6.11, 17.3], [-4.36, 8.55, 17.3], [-4.89, 7.33, 18.21], [-3.65, 6.89, 19.15], [-1.2, 7.88, 19.15], [-2.45, 7.47, 20.07], [-2.95, 8.73, 20.95], [-1.99, 6.31, 21.09], [-7.46, 4.98, 22.04], [-6.26, 4.44, 23.01], [-3.87, 5.39, 22.71], [-4.74, 4.32, 23.58], [-4.94, 8.42, 24.59], [2.18, 3.16, 6.67], [2.69, 4.27, 7.55], [4.2, 4.53, 7.97], [-7.98, 5.3, 8.41], [-9.44, 5.08, 9.09], [-5.14, 6.45, 9.71], [0.55, 4.0, 10.27], [0.06, 2.61, 10.9], [1.2, 1.95, 11.83], [-6.14, 7.82, 11.77], [-7.33, 7.33, 12.73], [1.92, 3.66, 13.65], [-6.8, 6.11, 13.65], [2.44, 4.89, 14.56], [3.66, 4.36, 15.47], [-8.55, 5.41, 15.47], [0.0, 0.0, 16.38], [-5.41, 6.11, 17.3], [0.53, 3.66, 17.3], [0.0, 2.44, 18.21], [1.2, 1.87, 19.13], [-6.1, 7.75, 19.16], [2.38, 2.47, 20.05], [1.85, 3.86, 20.65], [-7.01, 6.31, 21.23], [2.29, 5.0, 21.68], [3.46, 4.43, 22.62], [-8.74, 5.31, 22.99], [4.52, 4.95, 23.73], [0.61, 3.09, 23.75], [-2.71, 3.16, 6.67], [-2.2, 4.27, 7.55], [-0.68, 4.53, 7.97], [1.79, 5.3, 8.41], [0.33, 5.08, 9.09], [-0.26, 1.56, 9.71], [-4.33, 4.0, 10.27], [-4.83, 2.61, 10.9], [-3.69, 1.95, 11.83], [-1.26, 2.93, 11.77], [-2.44, 2.44, 12.73], [-2.97, 3.66, 13.65], [-1.92, 1.22, 13.65], [-2.44, 4.89, 14.56], [-1.22, 4.36, 15.47], [1.22, 5.41, 15.47], [-0.0, 4.89, 16.38], [-0.53, 1.22, 17.3], [-4.36, 3.66, 17.3], [0.0, 7.33, 18.21], [-3.65, 1.92, 19.09], [-1.22, 3.02, 19.09], [-2.48, 2.58, 19.97], [-3.06, 3.9, 20.7], [-2.0, 1.45, 21.02], [-2.59, 5.0, 21.79], [-1.46, 4.34, 22.73], [0.95, 5.37, 22.5], [-0.05, 4.56, 23.46], [-4.07, 2.82, 23.43], [-8.73, 5.39, 36.53], [0.38, 2.78, 36.1], [-7.09, 7.03, 35.14], [0.41, 2.82, 33.57], [-7.1, 7.07, 32.76], [-8.74, 5.44, 31.97], [-7.23, 7.11, 30.33], [-8.88, 5.48, 29.53], [0.27, 2.85, 28.7], [-9.03, 5.34, 27.16], [-5.66, 8.71, 26.14], [-7.38, 7.12, 26.32], [-1.89, 3.44, 36.53], [-2.55, 5.71, 36.1], [-0.25, 5.08, 35.14], [-2.52, 5.76, 33.57], [-0.26, 5.11, 32.76], [-1.9, 3.48, 31.97], [-0.39, 5.15, 30.33], [-1.99, 3.5, 29.45], [-2.66, 5.77, 28.72], [-1.91, 3.52, 27.04], [-3.58, 2.18, 24.92], [-0.16, 5.31, 25.67], [2.02, 4.41, 36.53], [-3.53, 1.8, 36.1], [-1.23, 1.17, 35.14], [-3.5, 1.85, 33.57], [-1.24, 1.2, 32.76], [2.0, 4.46, 31.97], [-1.37, 1.24, 30.33], [1.86, 4.52, 29.51], [-3.66, 1.95, 28.71], [1.92, 4.68, 27.18], [0.36, 2.89, 25.4], [-1.38, 1.31, 25.52], [-4.82, 6.37, 36.53], [-5.48, 8.64, 36.1], [-3.18, 8.01, 35.14], [-5.46, 8.69, 33.57], [-3.2, 8.04, 32.76], [-4.84, 6.41, 31.97], [-3.32, 8.08, 30.33], [-4.94, 6.45, 29.56], [-5.66, 8.72, 28.81], [-4.89, 6.55, 27.23], [-6.55, 4.9, 26.27], [-3.12, 8.02, 25.77], [-0.91, 7.34, 36.53], [-6.46, 4.73, 36.1], [-4.16, 4.1, 35.14], [-6.43, 4.78, 33.57], [-4.17, 4.13, 32.76], [-0.93, 7.39, 31.97], [-4.3, 4.18, 30.33], [-1.03, 7.43, 29.54], [-6.61, 4.85, 28.75], [-0.99, 7.46, 27.2], [-2.45, 5.79, 26.16], [-4.27, 4.29, 25.87]], "relaxed_positions_A": [[-2.71, 8.05, 6.67], [-7.09, 4.27, 7.55], [-5.57, 4.53, 7.97], [-3.1, 5.3, 8.41], [-4.55, 5.08, 9.09], [-0.26, 6.45, 9.71], [-4.33, 8.88, 10.27], [-4.83, 7.49, 10.9], [-3.69, 6.84, 11.83], [-1.26, 7.82, 11.77], [-2.44, 7.33, 12.73], [-2.97, 8.55, 13.65], [-1.92, 6.11, 13.65], [-7.33, 4.89, 14.56], [-6.11, 4.36, 15.47], [-3.66, 5.41, 15.47], [-4.89, 4.89, 16.38], [-0.53, 6.11, 17.3], [-4.36, 8.55, 17.3], [-4.89, 7.33, 18.21], [-3.64, 6.89, 19.15], [-1.2, 7.88, 19.14], [-2.45, 7.47, 20.07], [-2.94, 8.74, 20.95], [-1.99, 6.3, 21.08], [-7.46, 4.98, 22.06], [-6.26, 4.45, 23.02], [-3.87, 5.39, 22.72], [-4.74, 4.34, 23.61], [-4.97, 8.42, 24.61], [2.18, 3.16, 6.67], [2.69, 4.27, 7.55], [4.2, 4.53, 7.97], [-7.98, 5.3, 8.41], [-9.44, 5.08, 9.09], [-5.14, 6.45, 9.71], [0.55, 4.0, 10.27], [0.06, 2.61, 10.9], [1.2, 1.95, 11.83], [-6.14, 7.82, 11.77], [-7.33, 7.33, 12.73], [1.92, 3.66, 13.65], [-6.8, 6.11, 13.65], [2.44, 4.89, 14.56], [3.66, 4.36, 15.47], [-8.55, 5.41, 15.47], [0.0, 0.0, 16.38], [-5.41, 6.11, 17.3], [0.53, 3.66, 17.3], [0.0, 2.44, 18.21], [1.2, 1.87, 19.13], [-6.1, 7.74, 19.17], [2.38, 2.47, 20.05], [1.85, 3.88, 20.63], [-7.03, 6.32, 21.24], [2.28, 5.02, 21.67], [3.43, 4.44, 22.63], [-8.75, 5.28, 22.99], [4.5, 4.95, 23.73], [0.65, 3.11, 23.65], [-2.71, 3.16, 6.67], [-2.2, 4.27, 7.55], [-0.68, 4.53, 7.97], [1.79, 5.3, 8.41], [0.33, 5.08, 9.09], [-0.26, 1.56, 9.71], [-4.33, 4.0, 10.27], [-4.83, 2.61, 10.9], [-3.69, 1.95, 11.83], [-1.26, 2.93, 11.77], [-2.44, 2.44, 12.73], [-2.97, 3.66, 13.65], [-1.92, 1.22, 13.65], [-2.44, 4.89, 14.56], [-1.22, 4.36, 15.47], [1.22, 5.41, 15.47], [0.0, 4.89, 16.38], [-0.53, 1.22, 17.3], [-4.36, 3.66, 17.3], [0.0, 7.33, 18.21], [-3.65, 1.92, 19.09], [-1.22, 3.03, 19.08], [-2.48, 2.59, 19.97], [-3.06, 3.9, 20.7], [-1.98, 1.46, 21.01], [-2.6, 5.0, 21.79], [-1.46, 4.36, 22.73], [0.93, 5.41, 22.45], [-0.04, 4.59, 23.44], [-4.07, 2.83, 23.43], [-8.75, 5.38, 36.53], [0.36, 2.77, 36.1], [-7.11, 7.02, 35.14], [0.38, 2.81, 33.57], [-7.13, 7.06, 32.75], [-8.77, 5.42, 31.97], [-7.26, 7.1, 30.32], [-8.91, 5.48, 29.53], [0.26, 2.85, 28.68], [-9.01, 5.3, 27.16], [-5.69, 8.71, 26.14], [-7.41, 7.12, 26.3], [-1.91, 3.43, 36.53], [-2.57, 5.7, 36.1], [-0.27, 5.06, 35.14], [-2.55, 5.75, 33.57], [-0.29, 5.1, 32.75], [-1.93, 3.47, 31.97], [-0.42, 5.14, 30.32], [-2.0, 3.49, 29.45], [-2.67, 5.77, 28.71], [-1.92, 3.53, 27.06], [-3.59, 2.18, 24.91], [-0.14, 5.28, 25.66], [2.0, 4.4, 36.53], [-3.55, 1.79, 36.1], [-1.25, 1.16, 35.14], [-3.53, 1.84, 33.57], [-1.26, 1.19, 32.75], [1.98, 4.45, 31.97], [-1.39, 1.23, 30.32], [1.83, 4.52, 29.52], [-3.65, 1.93, 28.71], [1.95, 4.67, 27.19], [0.39, 2.87, 25.27], [-1.37, 1.34, 25.52], [-4.84, 6.36, 36.53], [-5.5, 8.63, 36.1], [-3.2, 8.0, 35.14], [-5.48, 8.68, 33.57], [-3.22, 8.03, 32.75], [-4.86, 6.4, 31.97], [-3.35, 8.07, 30.32], [-4.96, 6.44, 29.55], [-5.66, 8.71, 28.81], [-4.9, 6.56, 27.22], [-6.58, 4.87, 26.31], [-3.09, 7.98, 25.7], [-0.93, 7.33, 36.53], [-6.48, 4.72, 36.1], [-4.18, 4.09, 35.14], [-6.46, 4.77, 33.57], [-4.2, 4.12, 32.75], [-0.95, 7.38, 31.97], [-4.32, 4.17, 30.32], [-1.05, 7.41, 29.53], [-6.62, 4.83, 28.76], [-0.98, 7.44, 27.19], [-2.44, 5.77, 26.17], [-4.28, 4.3, 25.9]], "largest_force_eV_per_A": 0.051}, "notes_on_the_results": {"warnings": ["Alone, the slab of SiO₂ has states deep in its gap, as a face that isn't fully reconstructed does. Its bare levels, the dipole and the work may therefore be far from a real surface's, and so may the line-up where the crystals hardly bond.", "The joined cell has rearranged, moving an atom of O in SiO₂ by 1.5 Å and an atom of Si in Pt₂Si by 1.4 Å, and another search could end elsewhere.", "Alone, the slab of SiO₂ has rearranged, moving an atom of O by 1.7 Å. Its bare levels are that slab's, and the work is measured against it."]}, "run_times": ["structure search with the learned potential PET-MAD and D3 (150 atoms): 456 s on 16 vCPUs (AMD EPYC).", "r²SCAN+rVV10 potentials and edges of a bulk crystal in our DFT code (6 atoms): 6 s on 16 vCPUs (AMD EPYC).", "HSE06 band edges of a bulk crystal in our DFT code (6 atoms): 8 s on 16 vCPUs (AMD EPYC).", "r²SCAN+rVV10 relaxation of a slab in our DFT code, 3 runs (60 to 150 atoms): 81 to 449 s each on 16 vCPUs (AMD EPYC, Intel Xeon).", "r²SCAN+rVV10 single point of a slab in our DFT code, 3 runs (60 to 150 atoms): 63 to 421 s each on 16 vCPUs (AMD EPYC)."]}